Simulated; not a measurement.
{"series": "A free film of monoclinic (P2₁/c) Hf0.5Zr0.5O2 with (011) faces, 8 layers of cations thick, at its crystal's own lattice, with n × (HCl taken up) on each face of the cell", "what_changes": "the number n", "about": "These values are gathered from the members' own records, and the series may have further members that aren't given here. A pair of members is compared in the methods that have both. The methods disagree on it if two put it in opposite orders, each by more than any stated margin, and it's otherwise too close to tell if one is within that margin. Signs are counted likewise. A percentage is null where the mean size is within the margin. Agreement between methods doesn't show that they're right.", "quantities": [{"quantity": "the mean surface energy of its two faces, against free HCl at 0 K, in J/m²", "methods_and_checks": ["Single points, in VASP unless another code is named, on r²SCAN+rVV10 structures that the learned potential PET-MAD searched, at 0 K with static nuclei. One-shot HSE06 is HSE06's energy and levels on r²SCAN+rVV10's orbitals, without self-consistency. It hasn't been checked against measurements. A search with twice the effort, from another seed, found a lower form, by over 0.02 J/m², in 3 of 34 films with an ending or moved ions that keep their phase. The largest gain was 0.09 J/m², or 8% of their mean surface energy. The records give the forms so found, but a film with no such start may have missed as much."], "members": [{"member": "n = 1", "r²SCAN+rVV10": 0.667, "r²SCAN": 0.503, "PBEsol": 0.48, "LDA": 0.563, "one-shot HSE06": 0.415}, {"member": "n = 3", "note": "Some of its molecules are on no cation, and its levels depend on how those are turned, so they aren't compared.", "r²SCAN+rVV10": -0.265, "r²SCAN": -0.255, "PBEsol": -0.29, "LDA": -0.526, "one-shot HSE06": -0.2}], "agreement": {"margin": 0.02, "all methods": {"on_each_member's_sign": {"agree": 2, "disagree": 0}, "on_each_pair's_order": {"agree": 1, "disagree": 0}}, "r²SCAN against r²SCAN+rVV10": {"on_each_member's_sign": {"agree": 2, "disagree": 0}, "on_each_pair's_order": {"agree": 1, "disagree": 0}, "mean_difference": -0.077, "mean_absolute_difference_as_percent_of_the_mean_size": 18.7, "mean_absolute_difference_in_changes_between_members_as_percent_of_their_mean_size": 18.7}, "PBEsol against r²SCAN+rVV10": {"on_each_member's_sign": {"agree": 2, "disagree": 0}, "on_each_pair's_order": {"agree": 1, "disagree": 0}, "mean_difference": -0.106, "mean_absolute_difference_as_percent_of_the_mean_size": 22.7, "mean_absolute_difference_in_changes_between_members_as_percent_of_their_mean_size": 17.4}, "LDA against r²SCAN+rVV10": {"on_each_member's_sign": {"agree": 2, "disagree": 0}, "on_each_pair's_order": {"agree": 1, "disagree": 0}, "mean_difference": -0.183, "mean_absolute_difference_as_percent_of_the_mean_size": 39.2, "mean_absolute_difference_in_changes_between_members_as_percent_of_their_mean_size": 16.8}, "one-shot HSE06 against r²SCAN+rVV10": {"on_each_member's_sign": {"agree": 2, "disagree": 0}, "on_each_pair's_order": {"agree": 1, "disagree": 0}, "mean_difference": -0.0935, "mean_absolute_difference_as_percent_of_the_mean_size": 34.0, "mean_absolute_difference_in_changes_between_members_as_percent_of_their_mean_size": 34.0}}}, {"quantity": "the film's energy over the compound's usual crystal, against free HCl at 0 K, in meV per cation", "methods_and_checks": ["Single points, in VASP unless another code is named, on r²SCAN+rVV10 structures that the learned potential PET-MAD searched, at 0 K with static nuclei. One-shot HSE06 is HSE06's energy and levels on r²SCAN+rVV10's orbitals, without self-consistency. It hasn't been checked against measurements. A search with twice the effort, from another seed, found a lower form, by over 0.02 J/m², in 3 of 34 films with an ending or moved ions that keep their phase. The largest gain was 0.09 J/m², or 8% of their mean surface energy. The records give the forms so found, but a film with no such start may have missed as much."], "members": [{"member": "n = 1", "r²SCAN+rVV10": 195.5, "r²SCAN": 147.6, "PBEsol": 140.9, "LDA": 165.2, "one-shot HSE06": 121.8}, {"member": "n = 3", "note": "Some of its molecules are on no cation, and its levels depend on how those are turned, so they aren't compared.", "r²SCAN+rVV10": -77.7, "r²SCAN": -74.9, "PBEsol": -85.0, "LDA": -154.1, "one-shot HSE06": -58.6}], "agreement": {"margin": 3.0, "all methods": {"on_each_member's_sign": {"agree": 2, "disagree": 0}, "on_each_pair's_order": {"agree": 1, "disagree": 0}}, "r²SCAN against r²SCAN+rVV10": {"on_each_member's_sign": {"agree": 2, "disagree": 0}, "on_each_pair's_order": {"agree": 1, "disagree": 0}, "mean_difference": -22.6, "mean_absolute_difference_as_percent_of_the_mean_size": 18.6, "mean_absolute_difference_in_changes_between_members_as_percent_of_their_mean_size": 18.6}, "PBEsol against r²SCAN+rVV10": {"on_each_member's_sign": {"agree": 2, "disagree": 0}, "on_each_pair's_order": {"agree": 1, "disagree": 0}, "mean_difference": -30.9, "mean_absolute_difference_as_percent_of_the_mean_size": 22.7, "mean_absolute_difference_in_changes_between_members_as_percent_of_their_mean_size": 17.3}, "LDA against r²SCAN+rVV10": {"on_each_member's_sign": {"agree": 2, "disagree": 0}, "on_each_pair's_order": {"agree": 1, "disagree": 0}, "mean_difference": -53.4, "mean_absolute_difference_as_percent_of_the_mean_size": 39.1, "mean_absolute_difference_in_changes_between_members_as_percent_of_their_mean_size": 16.9}, "one-shot HSE06 against r²SCAN+rVV10": {"on_each_member's_sign": {"agree": 2, "disagree": 0}, "on_each_pair's_order": {"agree": 1, "disagree": 0}, "mean_difference": -27.3, "mean_absolute_difference_as_percent_of_the_mean_size": 34.0, "mean_absolute_difference_in_changes_between_members_as_percent_of_their_mean_size": 34.0}}}, {"quantity": "the energy of the change from the bare film, against free HCl at 0 K, in eV for each (HCl taken up)", "methods_and_checks": ["Single points, in VASP unless another code is named, on r²SCAN+rVV10 structures that the learned potential PET-MAD searched, at 0 K with static nuclei. One-shot HSE06 is HSE06's energy and levels on r²SCAN+rVV10's orbitals, without self-consistency. It hasn't been checked against measurements. A search with twice the effort, from another seed, found a lower form, by over 0.02 J/m², in 3 of 34 films with an ending or moved ions that keep their phase. The largest gain was 0.09 J/m², or 8% of their mean surface energy. The records give the forms so found, but a film with no such start may have missed as much."], "members": [{"member": "n = 1", "r²SCAN+rVV10": -2.866, "r²SCAN": -2.729, "PBEsol": -2.531, "LDA": -2.801, "one-shot HSE06": -2.655}, {"member": "n = 3", "note": "Some of its molecules are on no cation, and its levels depend on how those are turned, so they aren't compared.", "r²SCAN+rVV10": -1.684, "r²SCAN": -1.503, "PBEsol": -1.446, "LDA": -1.785, "one-shot HSE06": -1.366}], "agreement": {"margin": 0.03, "all methods": {"on_each_member's_sign": {"agree": 2, "disagree": 0}, "on_each_pair's_order": {"agree": 1, "disagree": 0}}, "r²SCAN against r²SCAN+rVV10": {"on_each_member's_sign": {"agree": 2, "disagree": 0}, "on_each_pair's_order": {"agree": 1, "disagree": 0}, "mean_difference": 0.159, "mean_absolute_difference_as_percent_of_the_mean_size": 7.0, "mean_absolute_difference_in_changes_between_members_as_percent_of_their_mean_size": 3.7}, "PBEsol against r²SCAN+rVV10": {"on_each_member's_sign": {"agree": 2, "disagree": 0}, "on_each_pair's_order": {"agree": 1, "disagree": 0}, "mean_difference": 0.286, "mean_absolute_difference_as_percent_of_the_mean_size": 12.6, "mean_absolute_difference_in_changes_between_members_as_percent_of_their_mean_size": 8.2}, "LDA against r²SCAN+rVV10": {"on_each_member's_sign": {"agree": 2, "disagree": 0}, "on_each_pair's_order": {"agree": 1, "disagree": 0}, "mean_difference": -0.018, "mean_absolute_difference_as_percent_of_the_mean_size": 3.6, "mean_absolute_difference_in_changes_between_members_as_percent_of_their_mean_size": 14.0}, "one-shot HSE06 against r²SCAN+rVV10": {"on_each_member's_sign": {"agree": 2, "disagree": 0}, "on_each_pair's_order": {"agree": 1, "disagree": 0}, "mean_difference": 0.265, "mean_absolute_difference_as_percent_of_the_mean_size": 11.6, "mean_absolute_difference_in_changes_between_members_as_percent_of_their_mean_size": 9.1}}}, {"quantity": "the mean surface stress, in N/m", "methods_and_checks": ["Single points, in VASP unless another code is named, on r²SCAN+rVV10 structures that the learned potential PET-MAD searched, at 0 K with static nuclei. One-shot HSE06 is HSE06's energy and levels on r²SCAN+rVV10's orbitals, without self-consistency. It hasn't been checked against measurements. A search with twice the effort, from another seed, found a lower form, by over 0.02 J/m², in 3 of 34 films with an ending or moved ions that keep their phase. The largest gain was 0.09 J/m², or 8% of their mean surface energy. The records give the forms so found, but a film with no such start may have missed as much."], "members": [{"member": "n = 1", "r²SCAN+rVV10": 0.01}, {"member": "n = 3", "note": "Some of its molecules are on no cation, and its levels depend on how those are turned, so they aren't compared.", "r²SCAN+rVV10": -1.38}]}]}